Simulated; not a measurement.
{"series": "Local modes of Te_Si–O_i in silicon, by charge", "what_changes": "the charge", "about": "These values are gathered from the members' own records, and the series may have further members that aren't given here. A pair of members is compared in the methods that have both. The methods disagree on it if two put it in opposite orders, each by more than any stated margin, and it's otherwise too close to tell if one is within that margin. Signs are counted likewise. A percentage is null where the mean size is within the margin. Agreement between methods doesn't show that they're right.", "quantities": [{"quantity": "the harmonic wavenumber of the highest local vibrational mode of the defect's light atoms and their neighbours, in cm⁻¹", "methods_and_checks": ["Plane-wave PAW DFT in VASP, by finite displacements, in cells of 64 to 224 sites. Each method relaxes the defect itself, on one fixed lattice. A mode counts as local only outside the host's phonon bands, so a defect with none may still vibrate faster than one whose mode lies in a gap between them. Another method's value is for the mode that is highest in r²SCAN, though it may not be that method's own highest. It's r²SCAN's value times their ratio, which may be from a smaller cell or fewer k-points. A small v is a vacancy. For modes of heavier atoms, r²SCAN passed a check against 45 measured lines in semiconductors, with none in an oxide. It found no mode for one. Its harmonic values of the rest were 2.0% off on average and 9% at worst, and its changes between defects in one host were 8% off, with the right sign in 269 of the 270 that were over 3%. HSE06 was about 2% off, and PBEsol and RPBE 3 to 4% too low."], "members": [{"member": "0", "note": "In r²SCAN it lies 117% above the host's phonon bands. The light atom with the largest share is O (80%), which is nearest to Si at 1.60 Å and Si at 1.63 Å. A small gap between its levels may soften it.", "r²SCAN": 1127.0, "HSE06": 1136.0, "PBEsol": 1065.0, "RPBE": 1061.0}, {"member": "+1", "note": "In r²SCAN it lies 118% above the host's phonon bands. The light atom with the largest share is O (80%), which is nearest to Si at 1.60 Å and Si at 1.63 Å.", "r²SCAN": 1134.0, "HSE06": 1146.0, "PBEsol": 1069.0, "RPBE": 1072.0}, {"member": "+2", "note": "In r²SCAN it lies 121% above the host's phonon bands. The light atom with the largest share is O (80%), which is nearest to Si at 1.59 Å and Si at 1.63 Å.", "r²SCAN": 1149.0, "HSE06": 1158.0, "PBEsol": 1079.0, "RPBE": 1081.0}], "agreement": {"margin": 10.0, "all methods": {"on_each_member's_sign": {"agree": 3, "disagree": 0}, "on_each_pair's_order": {"agree": 1, "disagree": 0, "too_close_to_tell": 2}}, "HSE06 against r²SCAN": {"on_each_member's_sign": {"agree": 3, "disagree": 0}, "on_each_pair's_order": {"agree": 2, "disagree": 0, "too_close_to_tell": 1}, "mean_difference": 10.0, "mean_absolute_difference_as_percent_of_the_mean_size": 0.9, "mean_absolute_difference_in_changes_between_members_as_percent_of_their_mean_size": 13.6}, "PBEsol against r²SCAN": {"on_each_member's_sign": {"agree": 3, "disagree": 0}, "on_each_pair's_order": {"agree": 1, "disagree": 0, "too_close_to_tell": 2}, "mean_difference": -65.7, "mean_absolute_difference_as_percent_of_the_mean_size": 5.8, "mean_absolute_difference_in_changes_between_members_as_percent_of_their_mean_size": 36.4}, "RPBE against r²SCAN": {"on_each_member's_sign": {"agree": 3, "disagree": 0}, "on_each_pair's_order": {"agree": 1, "disagree": 0, "too_close_to_tell": 2}, "mean_difference": -65.3, "mean_absolute_difference_as_percent_of_the_mean_size": 5.7, "mean_absolute_difference_in_changes_between_members_as_percent_of_their_mean_size": 27.3}}}]}